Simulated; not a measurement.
{"material": "F-43m GaP(110) on I4/mcm AgAuF₄(110)", "family": "junctions of semiconductors and insulators", "design": {"substrate": "AgAuF4", "film": "GaP", "fit": 1}, "method": "One abrupt interface between two stoichiometric slabs in vacuum, at 0 K, with the film strained to the substrate. Indices are on the axes of each space group's standard setting. Each crystal was relaxed beforehand in r²SCAN+rVV10 in VASP. The learned potential PET-MAD ranked its faces and endings, and with D3 chose the arrangement, and but for magnetic metals and some other magnets set the film's thinning and inner displacements and each slab's far face, which DFT holds as they are. r²SCAN+rVV10 in our DFT code (PAW, 480 eV, dipole correction) relaxed up to 6 Å on each side of the interface, and the same atoms of each slab alone, for up to three pairs of endings. The values are those of the pair with the highest work of separation less the cost of its two cuts, which is the potential's less what the bare slabs gain in DFT. Band edges are those of the unstrained bulk crystals in HSE06, plus any spin–orbit shift from r²SCAN in VASP, lined up by the atoms' potentials in each slab's middle, and followed to the interface along any field there.", "check_against_measurements": {"summary": "The valence offsets were compared with published measurements on 103 pairs, whatever face was measured, and the conduction offsets on 40, many of them derived from measured gaps. They were 0.91 and 0.93 eV off (root mean square). Half of the valence offsets were within 0.38 eV, but 19 missed by over 1 eV, and the worst by 3.9 eV. Sorted afterwards, those with a face that is said to be made neutral by a partly filled plane, or with a warning of a field, did no better than predicting no change, and those with a gap of over 6 eV were about 1.2 eV off. The work and the dipole are unchecked. About a fifth of the library was added after this comparison: most of its magnets, ordered alloys and semimetals, every crystal of over 24 atoms, and those with Pr, Nd or a noble gas.", "properties": {"valence offset": {"bar": "missed, with a mean error in a change of 0.92 eV, against a bar of 0.35 and 1.76 for predicting no change", "least_change_taken_as_resolved": "0.95 eV"}, "conduction offset": {"bar": "missed, with a mean error in a change of 0.70 eV, against a bar of 0.35 and 1.42 for predicting no change", "least_change_taken_as_resolved": "0.95 eV"}}}, "known_limit": "Our DFT code often warns that a k-mesh, which is shifted off Γ, lacks the crystal's symmetry. For 107 bulk crystals with that warning, the HSE06 gaps were within 0.1 eV of VASP's. Its effect on the slabs is untested.", "warnings": ["Nothing tests how far the two crystals would react in time, or whether this interface could be grown. Other faces, endings or oxygen contents can give very different values."], "caution": "Some of these results are doubtful; see the notes after them.", "substrate": {"formula": "AgAuF4", "space_group": "I4/mcm", "lattice_lengths_A": [5.623, 5.623, 10.803], "face": "(110)", "cells_in_the_ending": 1, "outer_planes_before_relaxing": "Ag, F₂ at 0.6 Å, Au₂F₄ at 2.0 Å (the cut goes through a plane of Ag₂, and leaves it partly filled, with Ag)", "on_the_relaxed_bare_face": "each element's outermost atom lies at a depth of 0.0 Å for Ag, 0.2 Å for F and 1.6 Å for Au", "hse06_gap_eV": 2.3, "r2scan_rvv10_gap_without_spin_orbit_coupling_eV": 1.03, "spin_orbit_coupling_included": true, "bare_ionisation_energy_eV": 6.84, "bare_electron_affinity_eV": 4.54}, "film": {"formula": "GaP", "space_group": "F-43m", "lattice_lengths_A": [5.434, 5.434, 5.434], "face": "(110)", "cells_in_the_ending": 1, "outer_planes_before_relaxing": "GaP, GaP at 1.9 Å", "on_the_relaxed_bare_face": "each element's outermost atom lies at a depth of 0.0 Å for P and 0.6 Å for Ga", "note": "The lattice lengths are the unstrained crystal's, and the bare levels the strained film's.", "hse06_gap_eV": 2.21, "r2scan_rvv10_gap_without_spin_orbit_coupling_eV": 1.79, "spin_orbit_coupling_included": true, "bare_ionisation_energy_eV": 5.77, "bare_electron_affinity_eV": 3.56}, "fit": "2 cells of GaP(110) on 1 of AgAuF₄(110), with [1-12] along [1-11], in 43.0 Å² and 112 atoms; the film is strained by +3.5% and −0.6% in the plane and −0.2% along its normal", "values": {"valence_offset_eV": 0.02, "conduction_offset_eV": -0.07, "work_of_separation_J_per_m2": 1.64, "shortest_distance_across_A": 1.6, "interface_dipole_eV": -1.05, "alignment": "between types I and II, as the two valence edges are nearly level"}, "standard_errors": {}, "definitions": {"valence_offset_eV": "The film's valence edge less the substrate's.", "conduction_offset_eV": "The film's conduction edge less the substrate's.", "work_of_separation_J_per_m2": "The energy to part the interface into two relaxed slabs, with the film still strained.", "shortest_distance_across_A": "The shortest distance between an atom of the substrate and one of the film.", "interface_dipole_eV": "How far joining raises the film's levels against the substrate's, from where a common vacuum level puts them."}, "search": ["the learned potential PET-MAD, with D3's dispersion, relaxed 32 placings, and has a work of separation of 1.70 J/m² for this one", "AgAuF₄ ends, before relaxing and in one cell of its face, in Ag, F₂ at 0.6 Å, Au₂F₄ at 2.0 Å (the cut goes through a plane of Ag₂, and leaves it partly filled, with Ag)", "GaP ends, before relaxing and in one cell of its face, in GaP, GaP at 1.9 Å"], "other_endings": [], "bonding": "shortest distance across 1.60 Å (P–F, the film's atom first); contacts within 1.17 times their covalent radii and 0.7 Å of both atoms' shortest: P–F 2.3 per nm² at 1.60 Å, Ga–F 4.7 per nm² at 1.86–1.89 Å, P–Ag 2.3 per nm² at 2.38 Å", "structure": {"cell_A": [[6.707, 0.0, 0.0], [-1.993, 6.404, 0.0], [0.0, 0.0, 56.0]], "symbols": "Ag F F Au Au F F F F F F Ag Ag F F Au Au F F F F F F Ag Ag F F Au Au F F F F F F Ag Ag F F Au Au F F F F F F Ag Ag F F Au Au F F F F F F Ag Ag F F Au Au F F F F F F Ag Ga P Ga P Ga P Ga P Ga P Ga P Ga P Ga P Ga P Ga P Ga P Ga P Ga P Ga P Ga P Ga P Ga P Ga P Ga P Ga P", "substrate_atoms": 72, "positions_from_the_learned_potential_A": [[4.52, 1.57, 6.8], [2.36, 0.95, 6.98], [-0.03, 2.22, 6.98], [1.17, 1.59, 8.39], [3.54, 4.79, 8.66], [5.19, 0.29, 8.68], [3.89, 2.89, 8.65], [1.65, 4.41, 8.64], [-1.27, 5.17, 8.65], [0.03, 2.29, 9.81], [2.34, 0.91, 9.8], [0.19, 4.8, 10.52], [4.53, 1.6, 10.65], [4.67, 4.0, 11.25], [2.41, 5.61, 11.25], [3.54, 4.8, 12.62], [1.18, 1.6, 12.62], [0.89, 3.54, 12.62], [-0.52, 6.07, 12.62], [5.95, 1.3, 12.62], [3.12, 1.9, 12.62], [2.42, 5.62, 14.01], [4.65, 3.98, 14.01], [4.53, 1.6, 14.61], [0.18, 4.8, 14.61], [2.29, 0.78, 15.2], [0.06, 2.42, 15.2], [1.18, 1.6, 16.59], [3.54, 4.8, 16.59], [5.24, 0.34, 16.59], [3.83, 2.86, 16.59], [1.6, 4.5, 16.59], [-1.23, 5.1, 16.59], [0.06, 2.42, 17.98], [2.29, 0.78, 17.98], [0.18, 4.8, 18.58], [4.53, 1.6, 18.58], [4.65, 3.98, 19.18], [2.42, 5.62, 19.18], [3.54, 4.8, 20.57], [1.18, 1.6, 20.57], [0.89, 3.54, 20.57], [-0.52, 6.07, 20.57], [5.95, 1.3, 20.57], [3.12, 1.9, 20.57], [2.42, 5.62, 21.96], [4.65, 3.98, 21.96], [4.53, 1.6, 22.56], [0.18, 4.8, 22.56], [2.29, 0.78, 23.16], [0.06, 2.42, 23.16], [1.18, 1.6, 24.55], [3.54, 4.8, 24.55], [5.24, 0.34, 24.55], [3.83, 2.86, 24.55], [1.6, 4.5, 24.55], [-1.23, 5.1, 24.55], [0.09, 2.39, 25.98], [2.28, 0.68, 25.85], [0.25, 4.81, 26.57], [4.53, 1.96, 26.68], [4.75, 4.12, 27.24], [2.69, 6.19, 27.21], [2.39, 5.02, 28.78], [1.04, 1.4, 28.79], [0.24, 3.18, 28.69], [-0.17, 5.99, 28.83], [6.25, 0.75, 30.17], [2.67, 2.09, 27.92], [2.9, 1.18, 30.7], [2.18, 3.82, 30.48], [4.92, 4.15, 29.41], [2.06, 1.53, 48.62], [2.35, 3.79, 49.2], [1.37, 4.51, 47.16], [3.48, 0.49, 47.09], [2.36, 1.31, 45.16], [2.46, 3.71, 45.19], [1.37, 4.51, 43.26], [3.48, 0.49, 43.26], [2.37, 1.3, 41.35], [2.48, 3.69, 41.35], [1.37, 4.51, 39.43], [3.48, 0.49, 39.43], [2.37, 1.3, 37.51], [2.48, 3.69, 37.51], [1.35, 4.5, 35.62], [3.5, 0.48, 35.64], [2.38, 1.32, 33.78], [2.45, 3.7, 33.71], [1.17, 4.48, 31.9], [3.58, 0.45, 31.95], [4.42, 4.73, 48.62], [-0.01, 0.58, 49.2], [5.72, 1.31, 47.16], [-0.87, 3.69, 47.09], [4.71, 4.52, 45.16], [0.1, 0.5, 45.19], [5.72, 1.3, 43.26], [-0.87, 3.69, 43.26], [4.72, 4.51, 41.35], [0.12, 0.49, 41.35], [5.72, 1.3, 39.43], [-0.87, 3.69, 39.43], [4.72, 4.51, 37.51], [0.12, 0.49, 37.51], [5.74, 1.32, 35.6], [-0.9, 3.7, 35.58], [4.71, 4.49, 33.62], [0.16, 0.47, 33.68], [5.75, 1.44, 31.87], [-1.03, 3.76, 31.62]], "relaxed_positions_A": [[4.52, 1.57, 6.8], [2.36, 0.95, 6.98], [-0.03, 2.22, 6.98], [1.17, 1.59, 8.39], [3.54, 4.79, 8.66], [5.19, 0.29, 8.68], [3.89, 2.89, 8.65], [1.65, 4.41, 8.64], [-1.27, 5.17, 8.65], [0.03, 2.29, 9.81], [2.34, 0.91, 9.8], [0.19, 4.8, 10.52], [4.53, 1.6, 10.65], [4.67, 4.0, 11.25], [2.41, 5.61, 11.25], [3.54, 4.8, 12.62], [1.18, 1.6, 12.62], [0.89, 3.54, 12.62], [-0.52, 6.07, 12.62], [5.95, 1.3, 12.62], [3.12, 1.9, 12.62], [2.42, 5.62, 14.01], [4.65, 3.98, 14.01], [4.53, 1.6, 14.61], [0.18, 4.8, 14.61], [2.29, 0.78, 15.2], [0.06, 2.42, 15.2], [1.18, 1.6, 16.59], [3.54, 4.8, 16.59], [5.24, 0.34, 16.59], [3.83, 2.86, 16.59], [1.6, 4.5, 16.59], [-1.23, 5.1, 16.59], [0.06, 2.42, 17.98], [2.29, 0.78, 17.98], [0.18, 4.8, 18.58], [4.53, 1.6, 18.58], [4.65, 3.98, 19.18], [2.42, 5.62, 19.18], [3.54, 4.8, 20.57], [1.18, 1.6, 20.57], [0.89, 3.54, 20.57], [-0.52, 6.07, 20.57], [5.95, 1.3, 20.57], [3.12, 1.9, 20.57], [2.42, 5.62, 21.96], [4.65, 3.98, 21.96], [4.53, 1.6, 22.56], [0.18, 4.8, 22.56], [2.29, 0.78, 23.16], [0.06, 2.42, 23.16], [1.18, 1.6, 24.55], [3.54, 4.8, 24.55], [5.24, 0.34, 24.55], [3.83, 2.86, 24.55], [1.6, 4.5, 24.55], [-1.23, 5.1, 24.55], [0.08, 2.39, 25.97], [2.27, 0.68, 25.85], [0.28, 4.8, 26.54], [4.57, 1.98, 26.7], [4.75, 4.14, 27.16], [2.66, 6.23, 27.2], [2.38, 5.03, 28.75], [1.05, 1.42, 28.68], [0.21, 3.19, 28.65], [-0.13, 6.02, 28.69], [6.27, 0.75, 30.13], [2.72, 2.13, 27.86], [2.8, 1.16, 30.68], [2.17, 3.81, 30.44], [4.94, 4.24, 29.35], [2.05, 1.52, 48.6], [2.34, 3.77, 49.18], [1.36, 4.5, 47.14], [3.47, 0.48, 47.07], [2.35, 1.3, 45.15], [2.45, 3.69, 45.18], [1.36, 4.5, 43.25], [3.47, 0.48, 43.25], [2.36, 1.29, 41.33], [2.47, 3.68, 41.33], [1.36, 4.5, 39.42], [3.47, 0.48, 39.42], [2.36, 1.29, 37.5], [2.47, 3.68, 37.5], [1.35, 4.48, 35.6], [3.49, 0.46, 35.62], [2.36, 1.3, 33.75], [2.45, 3.69, 33.68], [1.16, 4.47, 31.86], [3.56, 0.44, 31.9], [4.41, 4.72, 48.6], [-0.02, 0.57, 49.18], [5.71, 1.3, 47.14], [-0.88, 3.68, 47.07], [4.71, 4.5, 45.15], [0.1, 0.49, 45.18], [5.71, 1.29, 43.25], [-0.88, 3.68, 43.25], [4.72, 4.5, 41.33], [0.12, 0.48, 41.33], [5.71, 1.29, 39.42], [-0.88, 3.68, 39.42], [4.72, 4.5, 37.5], [0.12, 0.48, 37.5], [5.73, 1.3, 35.57], [-0.91, 3.69, 35.56], [4.71, 4.48, 33.59], [0.14, 0.47, 33.63], [5.72, 1.44, 31.8], [-1.05, 3.77, 31.57]], "largest_force_eV_per_A": 0.02}, "notes_on_the_results": {"warnings": ["AgAuF₄'s bare levels, and so the dipole, are those of its partly filled plane, and may be far from a real surface's. So may the line-up, where the crystals hardly bond.", "The joined cell has rearranged, moving an atom of F in AgAuF₄ by 2.6 Å, and another search could end elsewhere.", "The crystals have begun to react or mix, and the values include that. These atoms have lost at least half of their shortest bonds to their own crystal, and are bonded to the other: 1 F of AgAuF₄ (from Au to P)."]}, "run_times": ["structure search with the learned potential PET-MAD and D3 (112 atoms): 359 s on 16 vCPUs (AMD EPYC).", "r²SCAN+rVV10 potentials and edges of a bulk crystal in our DFT code, 2 runs (2 to 12 atoms): 3 to 5 s each on 16 vCPUs (AMD EPYC).", "HSE06 band edges of a bulk crystal in our DFT code, 2 runs (2 to 12 atoms): 8 s each on 16 vCPUs (AMD EPYC, Intel Xeon).", "r²SCAN+rVV10 relaxation of a slab in our DFT code, 3 runs (40 to 112 atoms): 30 to 577 s each on 16 vCPUs (AMD EPYC).", "r²SCAN+rVV10 single point of a slab in our DFT code, 3 runs (40 to 112 atoms): 20 to 133 s each on 16 vCPUs (AMD EPYC)."]}